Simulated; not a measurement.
{"property": "nucleation of a metal on a surface: a small cluster, flat against heaped", "metal": "Pd", "atoms": 4, "substrate": "α-cristobalite SiO₂(101) with 4.9 F per nm²", "series": ["Pd clusters on α-cristobalite SiO₂(101) with 4.9 F per nm², by the number of atoms", "Clusters of 4 atoms on α-cristobalite SiO₂(101) with 4.9 F per nm², by the metal", "Clusters of 4 Pd atoms, by the substrate"], "slab": "The slab was cut from the bulk crystal, with two sheets of tetrahedra. Its lowest layers are held at the bulk's places, and their cut bonds are capped with H. Its top was annealed with the learned potential PET-MAD-S 1.6, and r²SCAN+rVV10 then chose among several forms. Its cell has 104 atoms.", "method": "Plane-wave PAW DFT, with a dipole correction, a 2×2 k-mesh and 0.03 eV of Gaussian smearing, from which the energies are extrapolated to none. r²SCAN+rVV10 (cutoff 570 eV) chose the structures. PBEsol (510 eV) and rev-vdW-DF2 (510 eV) relaxed those again wherever they give a value, with no wider search. All are on r²SCAN+rVV10's lattice. HSE06+D3(BJ) (510 eV) gives single points on r²SCAN+rVV10's structures. In the DFT code each final energy had a search for lower electronic states with collinear spins, which doesn't try every magnetic order. There is no spin–orbit, zero-point or thermal term, and no vibrations were calculated. The free atom is in each method's lowest state, which needn't be the real atom's.", "search": "The learned potentials PET-MAD-S v1.6.0 and PET-OMat-S v1.0.0 (with D3) and a third one relaxed 466 random, grown and altered starts, and any that split or came within 4.3 Å of its periodic image was dropped. r²SCAN+rVV10 at 450 eV on a 1×1 k-mesh shifted off Γ began to relax 14 of their low structures, and went on with 5, of which 2 had the full settings. A potential also chose some of the relaxations' steps, but every structure here ends on DFT's own forces (at most 0.06 eV/Å, or 0.08 in the other relaxed methods).", "definitions": "A cluster is heaped if an atom sits on top of others, or stands over 1.2 Å above one and clearly further from the slab, so an upright one counts. Any other is called flat, and can be tilted, puckered or even three-dimensional. Either may be a saddle. One under which a bond of the slab has parted counts apart, as reacted. Reactions, alloying and defects weren't searched for. But for their difference, the energies are of the lower of flat and heaped, and a positive binding is a gain.", "known_errors": "This method missed our own marks against measurements. In r²SCAN+rVV10, dimers' binding on metals had a median error of 47% (0.09 eV; always guessing the measured median gives 34%), too strong in 6 of 14, with the right sign in 10 of 11 changes over 0.1 eV. Lone atoms' binding, nearly all on metals, had a median error of 26% (0.53 eV; always guessing the measured median gives 15%), too strong in 21 of 26, with the right sign in 48 of 62 changes over 0.1 eV. Whether the flat cluster of six is the lower gave the observed wetting in 50 of 59 pairs, and wrongly said 'wets' in 9 and 'does not wet' in 0, while guessing that metals alone are wetted gets 50. No nitride, silica or passivated face was among these. A search of twice the effort from another seed, on 25 random pairs of this sort, ended over 0.1 eV lower for 8 of 129 structures and as much higher for 1 (by at most 1.2 eV, or 11% of that one's binding against free atoms). It found 6 forms that the first hadn't, and missed 3. With a denser mesh (and a metal one layer thicker) or a wider sheet, the binding per atom of 12 clusters of four against free atoms moved by at most 0.09 eV (2%). Heaped less flat moved by at most 0.11 eV (10% of its mean size), but for one case whose new search missed the lowest heap, by 2.0 eV.", "doubts": ["Bulk Pd is magnetic in r²SCAN+rVV10, which the real metal isn't.", "Some of these results are doubtful; see the notes after them."], "energies_eV": {"binding per atom, against lone adatoms": {"r²SCAN+rVV10": 1.18, "PBEsol": 1.15, "rev-vdW-DF2": 1.24, "HSE06+D3(BJ)": 1.12}, "binding of the last atom, against a lone adatom": {"r²SCAN+rVV10": 2.49, "PBEsol": 2.36, "rev-vdW-DF2": 2.34}, "energy per atom over the bulk metal": {"r²SCAN+rVV10": 2.29, "PBEsol": 2.36, "rev-vdW-DF2": 2.18}, "binding per atom, against free atoms": {"r²SCAN+rVV10": 2.15, "PBEsol": 2.08, "rev-vdW-DF2": 1.84, "HSE06+D3(BJ)": 1.56}, "binding against two clusters, of 2 and 2 atoms": {"r²SCAN+rVV10": 3.35, "PBEsol": 3.26, "rev-vdW-DF2": 3.34, "HSE06+D3(BJ)": 3.08}}, "agreement_on_the_sign": {"binding per atom, against lone adatoms": "all 4 methods agree"}, "forms_not_found": {"flat": "Of the flat structures that r²SCAN+rVV10 followed, 6 became heaped."}, "structures_in_r²SCAN+rVV10": {"surface_cell_ang": [[12.86, 0.0], [-2.05, 12.69]], "heaped": {"shape": "three-dimensional", "raised_atoms": 1, "distances_between_neighbours_ang": [2.5, 2.51, 2.52, 2.59, 2.61, 2.67], "each_atom's_nearest_in_the_slab_ang": ["O 2.48, F 2.77", "F 2.44", "O 2.44", "F 4.53"], "heights_over_the_clean_slab's_highest_atom_but_H_ang": [0.75, 1.42, 0.79, 2.9], "largest_move_of_a_slab_atom_but_H_ang": 0.32, "bader_charge_e": 0.06, "atoms'_Hirshfeld_moments_muB": [0.4, 0.5, 0.4, 0.6], "moment_of_the_cell_muB": 2.0, "highest_filled_and_lowest_empty_level_on_the_mesh_from_the_vacuum_eV": [-4.07, -3.6], "binding_within_the_cluster_lifted_off_and_frozen_eV": 7.55, "binding_of_that_frozen_cluster_to_the_slab_eV": 1.04, "distance_to_its_periodic_image_ang": 10.4, "atoms_from_its_middle_ang": ["Pd -1.40 0.33 -0.72", "Pd 0.92 1.27 -0.04", "Pd 0.75 -1.25 -0.67", "Pd -0.28 -0.35 1.43"], "nearest_slab_atoms_ang": ["F 1.79 2.34 -2.05", "O 1.35 -2.14 -2.86", "O -2.39 1.06 -2.86", "F -3.94 -0.45 -1.48", "F -0.15 -3.79 -1.51", "Si 0.02 -3.07 -2.90", "Si -3.71 0.12 -2.92"]}}, "states_in_HSE06+D3(BJ)": {"heaped": {"moment_of_the_cell_muB": 2.0, "highest_filled_and_lowest_empty_level_on_the_mesh_from_the_vacuum_eV": [-4.82, -3.05]}, "clean slab": {"band_edges_from_the_vacuum_on_a_2x2_mesh_through_Gamma_eV": [-10.29, -2.06]}}, "lone_adatom": {"binding_against_the_free_atom_eV": {"r²SCAN+rVV10": 0.97, "PBEsol": 0.93, "rev-vdW-DF2": 0.6, "HSE06+D3(BJ)": 0.44}, "in_r²SCAN+rVV10": {"each_atom's_nearest_in_the_slab_ang": ["O 2.14, F 2.30"], "heights_over_the_clean_slab's_highest_atom_but_H_ang": [-0.66], "largest_move_of_a_slab_atom_but_H_ang": 0.5, "bader_charge_e": 0.07, "atoms'_Hirshfeld_moments_muB": [0.0], "moment_of_the_cell_muB": 0.0, "highest_filled_and_lowest_empty_level_on_the_mesh_from_the_vacuum_eV": [-5.42, -2.81]}}, "free_atom's_unpaired_electrons": {"r²SCAN+rVV10": 0.0, "PBEsol": 0.0, "rev-vdW-DF2": 0.0, "HSE06+D3(BJ)": 0.0}, "bulk_metal_cohesive_energy_eV": {"r²SCAN+rVV10": 4.44, "PBEsol": 4.44, "rev-vdW-DF2": 4.02}, "clean_slab_in_r²SCAN+rVV10": {"band_edges_from_the_vacuum_on_a_2x2_mesh_through_Gamma_eV": [-9.39, -2.32]}, "other_runs": "Those of the lone adatom, the clean slab and the other references are in this pair's record of two atoms, and each smaller cluster's in its own.", "notes_on_the_results": {"doubts": ["The lone adatom lies 0.7 Å below the slab's highest atom but H, and so in the surface or a hollow of it."]}, "run_times": ["relaxations with a learned potential, and not DFT, 5 runs (108 atoms): 1 to 23 s each on one shared H100.", "search for a cluster's structures on the learned potential PET-MAD-S v1.6.0 (108 atoms): 724 s on 8 vCPUs (AMD EPYC).", "search for a cluster's structures on the learned potential PET-OMat-S v1.0.0 (108 atoms): 629 s on 8 vCPUs (AMD EPYC).", "r²SCAN+rVV10 points of a first look at a cluster, in the DFT code, 7 runs (108 atoms): 109 to 281 s each on 8 vCPUs (AMD EPYC, AMD EPYC 9755, Intel Xeon).", "r²SCAN+rVV10 points of a first look at a cluster (first steps chosen on PET-OMat-S v1.0.0, corrected to them), in the DFT code, 5 runs (108 atoms): 120 to 477 s each on 8 vCPUs (AMD EPYC, AMD EPYC 9755, Intel Xeon).", "r²SCAN+rVV10 points of a first look at a cluster (first steps chosen on PET-MAD-S v1.6.0, corrected to them), in the DFT code, 2 runs (108 atoms): 110 to 188 s each on 8 vCPUs (AMD EPYC).", "r²SCAN+rVV10 points that relax a cluster (first steps chosen on PET-OMat-S v1.0.0, corrected to them), in the DFT code (108 atoms): 2,196 s on 8 vCPUs (Intel Xeon).", "r²SCAN+rVV10 points that relax a cluster, in the DFT code, 4 runs (108 atoms): 156 to 462 s each on 8 vCPUs (AMD EPYC, AMD EPYC 9755, Intel Xeon).", "r²SCAN+rVV10 points that relax a cluster, with the search for lower states, in the DFT code, 2 runs (108 atoms): 468 to 673 s each on 16 vCPUs (AMD EPYC, Intel Xeon).", "PBEsol points that relax a cluster, with the search for lower states, in the DFT code (108 atoms): 612 s on 16 vCPUs (AMD EPYC 9755).", "rev-vdW-DF2 points that relax a cluster, with the search for lower states, in the DFT code (108 atoms): 618 s on 16 vCPUs (AMD EPYC 9755).", "HSE06+D3(BJ) single point of a cluster on its slab, with the search for lower states, in the DFT code (108 atoms): 2,536 s on 32 vCPUs (AMD EPYC).", "r²SCAN+rVV10 single points of a cluster lifted off its slab, with the search for lower states, in the DFT code (4 atoms): 458 s on 8 vCPUs (Intel Xeon)."]}